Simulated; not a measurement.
{"material": "P4/mmm FePt(001) on P-3m1 HfSe₂(0001)", "family": "metals on semiconductors and insulators", "design": {"substrate": "HfSe2", "film": "FePt", "fit": 1}, "method": "One abrupt interface between two stoichiometric slabs in vacuum, at 0 K, with the film strained to the substrate. Indices are on the axes of each space group's standard setting. Each crystal was relaxed beforehand in r²SCAN+rVV10 in VASP. The learned potential PET-MAD ranked its faces and endings, and with D3 chose the arrangement, and but for magnetic metals and some other magnets set the film's thinning and inner displacements and each slab's far face, which DFT holds as they are. r²SCAN+rVV10 in our DFT code (PAW, 480 eV, dipole correction) relaxed up to 6 Å on each side of the interface, and the same atoms of each slab alone, for up to three pairs of endings. The values are those of the pair with the highest work of separation less the cost of its two cuts, which is the potential's less what the bare slabs gain in DFT. Band edges are those of the unstrained bulk crystals in HSE06, plus any spin–orbit shift from r²SCAN in VASP, lined up by the atoms' potentials in each slab's middle, and followed to the interface along any field there.", "check_against_measurements": {"summary": "The barriers were compared with published measurements on 249 pairs, whatever face was measured and with a pair's two barriers related by its measured gap, and were 0.45 eV off for electrons and 0.53 for holes (root mean square), with the largest misses on wide gaps. Their differences between two substrates under one metal beat predicting none, though for electrons only narrowly without the gaps of over 5 eV, but those between two metals on one substrate didn't: they were 0.44 eV off against 0.38, though 70% of those measured at 0.2 eV or more had the right sign. The works were compared with those of 62 pairs, mostly from liquid drops on ceramics or glass and then raised by 28% (the median by which the solid metals' calculated surface energies exceed their liquids' measured surface tensions), and were 0.76 J/m² too high on average, most of all on nitrides, SiC and diamond, and their differences were worse than predicting none (1.04 against 0.54 J/m²). The dipole is unchecked. Where two metals' barriers were calculated to differ by 0.65 eV or more, the measured difference was typically a third of that, so a ranking of metals is the calculation's, and may not hold in real contacts. The 25 electron barriers that were calculated at 0.6 eV or less, with 1.5 eV or more for holes, were 0.5 eV too low on average. About a fifth of the library was added after this comparison: most of its magnets, ordered alloys and semimetals, every crystal of over 24 atoms, and those with Pr, Nd or a noble gas. Eleven electron barriers with those metals, seven of them Cr's, were then 0.77 eV off, or 0.43 without Cr on BN, which was 2.2 eV too low. Three more were stopped unfinished.", "properties": {"electron barrier": {"bar": "missed, with an error in a change of substrate of 0.63 eV, against a bar of 0.40 and 1.31 for predicting no change", "least_change_taken_as_resolved": "0.65 eV"}, "hole barrier": {"bar": "missed, with an error in a change of substrate of 0.80 eV, against a bar of 0.40 and 1.71 for predicting no change", "least_change_taken_as_resolved": "0.8 eV"}}, "failed": {"a barrier's change between two metals on one substrate": "an error of 0.44 eV, against a bar of 0.40 and 0.38 for predicting no change", "work of separation": "an error in a change of 1.04 J/m², against a bar of 0.45 and 0.54 for predicting no change"}}, "known_limit": "Against measurements of liquid metals on crystals with a gap, this method's works of separation did worse than predicting no change. They are those of ideal, clean faces, and can be many times the measured ones, above all on diamond, SiC and nitrides.", "warnings": ["Nothing tests how far the two crystals would react in time, or whether this interface could be grown. Other faces, endings or oxygen contents can give very different values."], "caution": "Some of these results are doubtful; see the notes after them.", "substrate": {"formula": "HfSe2", "space_group": "P-3m1", "lattice_lengths_A": [3.755, 3.755, 6.19], "face": "(0001)", "cells_in_the_ending": 1, "outer_planes_before_relaxing": "Se, Hf at 1.6 Å", "on_the_relaxed_bare_face": "each element's outermost atom lies at a depth of 0.0 Å for Se and 1.6 Å for Hf", "hse06_gap_eV": 1.0, "r2scan_rvv10_gap_without_spin_orbit_coupling_eV": 0.78, "spin_orbit_coupling_included": true, "bare_ionisation_energy_eV": 5.86, "bare_electron_affinity_eV": 4.87}, "film": {"formula": "FePt", "space_group": "P4/mmm", "lattice_lengths_A": [2.727, 2.727, 3.709], "face": "(001)", "cells_in_the_ending": 1, "outer_planes_before_relaxing": "Fe, Pt at 1.9 Å", "on_the_relaxed_bare_face": "each element's outermost atom lies at a depth of 0.0 Å for Fe and 1.8 Å for Pt", "note": "The lattice lengths are the unstrained crystal's, and the bare levels the strained film's.", "bare_work_function_eV": 4.57}, "fit": "5 cells of FePt(001) on 3 of HfSe₂(0001), with [110] along [11-20], in 36.6 Å² and 76 atoms; the film is strained by +1.2% and −2.6% in the plane and +0.8% along its normal", "values": {"electron_barrier_eV": 0.15, "hole_barrier_eV": 0.85, "work_of_separation_J_per_m2": 1.19, "shortest_distance_across_A": 2.33, "interface_dipole_eV": -0.45}, "standard_errors": {"electron_barrier_eV": 0.2, "hole_barrier_eV": 0.2, "interface_dipole_eV": 0.2}, "definitions": {"electron_barrier_eV": "The substrate's conduction edge less the Fermi level.", "hole_barrier_eV": "The Fermi level less the substrate's valence edge.", "work_of_separation_J_per_m2": "The energy to part the interface into two relaxed slabs, with the film still strained.", "shortest_distance_across_A": "The shortest distance between an atom of the substrate and one of the film.", "interface_dipole_eV": "How far joining raises the film's levels against the substrate's, from where a common vacuum level puts them.", "standard_errors": "Rough allowances for tied endings, a field in a slab, charge in r²SCAN's bands or a semimetal's gap on the k-mesh. They aren't statistical, and leave out the method's own error."}, "search": ["the learned potential PET-MAD, with D3's dispersion, relaxed 32 placings of 2 pairs of endings, and has a work of separation of 2.02 J/m² for this one", "HfSe₂ ends, before relaxing and in one cell of its face, in Se, Hf at 1.6 Å", "FePt ends, before relaxing and in one cell of its face, in Fe, Pt at 1.9 Å", "the potential has no spin, and was given Cr in place of Fe", "in the search, ferromagnetic FePt kept its bulk's structure throughout"], "other_endings": ["in the same DFT with FePt ending in Pt, Fe at 1.9 Å, which ranks 0.24 J/m² behind: electron barrier 0.20 eV, hole barrier 0.80 eV, dipole +0.11 eV and work of separation 0.88 J/m², with a bare work function of 5.17 eV for FePt and Pt–Se nearest across (its joined cell's furthest atom, of Hf, moved 0.09 Å; less sure, for charge in r²SCAN's own bands)"], "bonding": "shortest distance across 2.33 Å (Fe–Se, the film's atom first); contacts within 1.17 times their covalent radii and 0.7 Å of both atoms' shortest: Fe–Se 16.4 per nm² at 2.33–2.64 Å, Fe–Hf 2.7 per nm² at 3.20 Å", "structure": {"cell_A": [[3.755, 0.0, 0.0], [-1.877, 9.755, 0.0], [0.0, 0.0, 50.4]], "symbols": "Se Hf Se Se Hf Se Se Hf Se Se Hf Se Se Hf Se Se Hf Se Se Hf Se Se Hf Se Se Hf Se Se Hf Se Se Hf Se Se Hf Se Pt Fe Pt Fe Pt Fe Pt Fe Pt Fe Pt Fe Pt Fe Pt Fe Pt Fe Pt Fe Pt Fe Pt Fe Pt Fe Pt Fe Pt Fe Pt Fe Pt Fe Pt Fe Pt Fe Pt Fe", "substrate_atoms": 36, "positions_from_the_learned_potential_A": [[1.87, 1.08, 6.82], [1.87, 9.75, 8.37], [-0.0, 2.17, 9.92], [1.88, 1.08, 13.03], [0.0, 0.0, 14.59], [-0.0, 2.17, 16.14], [1.88, 1.08, 19.22], [0.0, 0.0, 20.78], [-0.0, 2.17, 22.33], [1.88, 1.23, 25.78], [1.88, 9.56, 26.8], [-0.0, 1.57, 28.96], [-0.0, 4.33, 6.82], [1.87, 3.25, 8.37], [1.88, 5.42, 9.92], [-0.0, 4.34, 13.03], [1.88, 3.25, 14.59], [1.88, 5.42, 16.14], [-0.0, 4.34, 19.22], [1.88, 3.25, 20.78], [1.88, 5.42, 22.33], [0.01, 3.95, 26.02], [1.88, 3.3, 27.93], [1.89, 5.87, 28.27], [1.87, 7.59, 6.82], [-0.0, 6.5, 8.37], [-0.0, 8.67, 9.92], [1.88, 7.59, 13.03], [-0.0, 6.5, 14.59], [-0.0, 8.67, 16.14], [1.88, 7.59, 19.22], [-0.0, 6.5, 20.78], [-0.0, 8.67, 22.33], [1.89, 7.62, 25.08], [0.01, 6.46, 26.52], [0.01, 8.51, 28.4], [-0.0, 9.34, 43.58], [1.88, 9.34, 41.71], [-0.0, 9.34, 39.84], [1.88, 9.34, 37.97], [-0.0, 9.34, 36.1], [1.88, 9.34, 34.23], [-0.0, 9.34, 32.36], [1.88, 9.34, 30.49], [1.88, 3.49, 43.58], [-0.0, 3.49, 41.71], [1.88, 3.49, 39.84], [-0.0, 3.49, 37.97], [1.88, 3.49, 36.1], [-0.0, 3.49, 34.23], [1.88, 3.49, 32.36], [-0.0, 3.49, 30.49], [-0.0, 1.54, 43.58], [1.88, 1.54, 41.71], [-0.0, 1.54, 39.84], [1.88, 1.54, 37.97], [-0.0, 1.54, 36.1], [1.88, 1.54, 34.23], [-0.0, 1.54, 32.36], [1.88, 1.54, 30.49], [1.88, 7.39, 43.58], [-0.0, 7.39, 41.71], [1.88, 7.39, 39.84], [-0.0, 7.39, 37.97], [1.88, 7.39, 36.1], [-0.0, 7.39, 34.23], [1.88, 7.39, 32.36], [-0.0, 7.39, 30.49], [-0.0, 5.44, 43.58], [1.88, 5.44, 41.71], [-0.0, 5.44, 39.84], [1.88, 5.44, 37.97], [-0.0, 5.44, 36.1], [1.88, 5.44, 34.23], [-0.0, 5.44, 32.36], [1.88, 5.44, 30.49]], "relaxed_positions_A": [[1.87, 1.08, 6.82], [1.87, 9.75, 8.37], [-0.0, 2.17, 9.92], [1.88, 1.08, 13.03], [0.0, 0.0, 14.59], [0.0, 2.17, 16.14], [1.88, 1.08, 19.22], [0.0, 0.0, 20.78], [0.0, 2.17, 22.33], [1.87, 1.3, 25.64], [1.87, 9.7, 26.76], [0.0, 1.65, 28.89], [-0.0, 4.33, 6.82], [1.87, 3.25, 8.37], [1.88, 5.42, 9.92], [0.0, 4.34, 13.03], [1.88, 3.25, 14.59], [1.88, 5.42, 16.14], [0.0, 4.34, 19.22], [1.88, 3.25, 20.78], [1.88, 5.42, 22.33], [0.0, 4.07, 26.04], [1.88, 3.36, 27.89], [1.87, 5.9, 28.5], [1.87, 7.59, 6.82], [-0.0, 6.5, 8.37], [-0.0, 8.67, 9.92], [1.88, 7.59, 13.03], [0.0, 6.5, 14.59], [0.0, 8.67, 16.14], [1.88, 7.59, 19.22], [0.0, 6.5, 20.78], [0.0, 8.67, 22.33], [1.87, 7.58, 25.18], [-0.0, 6.54, 26.72], [-0.0, 8.63, 28.38], [0.0, 9.33, 43.69], [1.88, 9.33, 41.82], [0.0, 9.33, 39.95], [1.88, 9.33, 38.09], [0.0, 9.33, 36.22], [1.88, 9.3, 34.32], [0.0, 9.36, 32.38], [1.88, 9.36, 30.56], [1.88, 3.48, 43.69], [0.0, 3.48, 41.82], [1.88, 3.48, 39.95], [0.0, 3.48, 38.09], [1.88, 3.48, 36.22], [0.0, 3.5, 34.38], [1.88, 3.46, 32.59], [0.0, 3.48, 30.63], [0.0, 1.53, 43.69], [1.88, 1.53, 41.82], [0.0, 1.53, 39.95], [1.88, 1.53, 38.09], [0.0, 1.53, 36.22], [1.88, 1.47, 34.37], [0.0, 1.52, 32.52], [1.88, 1.73, 30.65], [1.88, 7.38, 43.69], [0.0, 7.38, 41.82], [1.88, 7.38, 39.95], [0.0, 7.38, 38.09], [1.88, 7.38, 36.22], [0.0, 7.39, 34.32], [1.88, 7.38, 32.39], [0.0, 7.5, 30.62], [0.0, 5.43, 43.69], [1.88, 5.43, 41.82], [0.0, 5.43, 39.95], [1.88, 5.43, 38.09], [0.0, 5.43, 36.22], [1.88, 5.49, 34.35], [0.0, 5.44, 32.45], [1.88, 5.12, 30.69]], "largest_force_eV_per_A": 0.065}, "notes_on_the_results": {"warnings": ["The Fermi level has reached r²SCAN's own conduction band, whose carriers hold it back, so the barriers are less sure. The edges are read just behind the relaxed atoms."]}, "run_times": ["structure search with the learned potential PET-MAD and D3 (76 atoms): 113 s on 16 vCPUs (AMD EPYC).", "r²SCAN+rVV10 potentials and edges of a bulk crystal in our DFT code (3 atoms): 3 s on 16 vCPUs (AMD EPYC).", "HSE06 band edges of a bulk crystal in our DFT code (3 atoms): 6 s on 16 vCPUs (AMD EPYC).", "r²SCAN+rVV10 relaxation of a slab in our DFT code, 5 runs (36 to 76 atoms): 32 to 3,136 s each on 16 vCPUs (AMD EPYC, Intel Xeon).", "r²SCAN+rVV10 single point of a slab in our DFT code, 2 runs (76 atoms): 251 to 452 s each on 60 vCPUs (AMD EPYC, Intel Xeon).", "r²SCAN+rVV10 single point of a slab in our DFT code, 3 runs (36 to 40 atoms): 81 to 274 s each on 16 vCPUs (AMD EPYC, Intel Xeon)."]}